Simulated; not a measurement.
{"material": "amorphous Si₇₂Mg₁₄Ti₈Sc₆ oxynitride with 23% N", "family": "silicate, aluminate and oxynitride glasses", "design": {"Al": 0, "Mg": 14, "Sr": 0, "La": 0, "Y": 0, "Sc": 6, "Ta": 0, "Ti": 8, "nitrogen": 23}, "nominal_atomic_percent": {"Si": 27.26, "Mg": 5.3, "Ti": 3.03, "Sc": 2.27, "O": 47.85, "N": 14.29}, "method": "One small cell of this glass, which a learned potential quenched from the melt. r²SCAN in the DFT code relaxed the atoms without spin, in a cell whose volume the potential had set, and HSE06 was run on the result. A gap lies between a cell's highest filled and lowest empty levels at Γ, so tail and defect states count. The formation energy is from the elements' crystals and O₂ and N₂ molecules, with no correction. The quench is many orders of magnitude faster than any real melt's, and the glass has no hydrogen or pores, so a deposited film may be denser or lighter. This composition may crystallise, unmix or lose nitrogen when it is really melted.", "check_against_measurements": "None of these values has been checked against measurements.", "atoms_in_the_cell": {"Mg": 4, "N": 12, "O": 39, "Sc": 2, "Si": 22, "Ti": 3}, "shows_crystalline_order": false, "formation_energy_ev_per_atom": -2.479, "r2scan_gap_ev": 2.36, "hse06_gap_ev": 3.562, "relaxation": {"converged": true, "steps": 9, "energy_change_ev": -0.152, "largest_force_left_ev_per_angstrom": 0.041}, "structure_from_the_learned_potential": {"cubic_cell_side_angstrom": 10.22, "positions_angstrom": {"Mg": [[1.136, 9.442, 9.526], [5.262, 2.875, 8.605], [7.952, 4.5, 0.633], [6.134, 9.967, 8.559]], "N": [[5.929, 5.007, 0.484], [6.723, 1.178, 9.895], [4.105, 2.91, 0.291], [5.45, 3.135, 5.164], [3.805, 5.53, 5.083], [1.941, 5.494, 1.971], [1.401, 2.715, 1.266], [9.471, 5.147, 7.547], [4.762, 4.706, 2.805], [8.811, 1.635, 1.004], [9.132, 9.937, 3.425], [0.673, 2.712, 7.67]], "O": [[9.713, 4.171, 1.514], [9.727, 0.981, 5.835], [4.732, 6.825, 8.494], [3.161, 8.641, 3.232], [6.966, 8.361, 9.458], [4.439, 7.202, 1.384], [4.226, 9.418, 8.085], [8.369, 3.274, 9.113], [6.578, 4.565, 8.004], [8.103, 6.202, 9.996], [8.821, 8.332, 1.23], [7.56, 6.922, 7.377], [9.944, 7.527, 6.156], [3.787, 0.871, 5.284], [1.988, 5.09, 7.244], [2.766, 3.164, 4.471], [7.934, 3.069, 6.358], [6.467, 2.779, 1.881], [7.124, 0.892, 4.87], [6.464, 5.751, 4.862], [2.513, 7.997, 9.548], [1.179, 0.016, 7.628], [1.38, 6.023, 4.878], [7.066, 8.429, 4.297], [0.421, 7.81, 3.335], [8.827, 6.299, 4.182], [9.585, 7.871, 8.795], [6.83, 6.584, 2.463], [2.83, 7.492, 6.855], [3.379, 1.031, 2.109], [6.691, 0.166, 2.396], [6.112, 1.434, 7.285], [3.694, 2.649, 7.161], [1.054, 4.758, 9.596], [9.102, 0.789, 8.439], [0.96, 9.196, 1.297], [2.516, 0.835, 9.772], [1.357, 0.381, 4.072], [9.85, 2.28, 3.444]], "Sc": [[2.985, 0.836, 7.796], [2.533, 7.641, 1.533]], "Si": [[5.174, 3.685, 1.308], [8.32, 1.671, 9.546], [3.862, 2.502, 5.521], [10.076, 0.877, 4.279], [3.546, 7.923, 8.289], [0.769, 4.316, 8.012], [2.86, 1.86, 0.784], [6.674, 2.087, 5.904], [5.452, 6.056, 1.748], [2.581, 6.06, 6.119], [8.389, 7.796, 9.986], [0.084, 1.226, 7.346], [7.297, 6.834, 3.992], [9.937, 8.889, 2.302], [7.456, 9.944, 3.781], [1.122, 4.413, 0.95], [5.234, 4.75, 4.561], [0.017, 6.943, 4.651], [8.121, 4.063, 7.635], [9.181, 6.867, 7.463], [7.061, 1.336, 1.332], [10.005, 2.525, 1.847]], "Ti": [[3.074, 0.105, 3.652], [2.732, 4.823, 3.566], [6.435, 6.331, 8.786]]}}, "structure_relaxed_by_dft": {"cubic_cell_side_angstrom": 10.22, "positions_angstrom": {"Mg": [[1.139, 9.417, 9.538], [5.195, 2.969, 8.524], [7.963, 4.494, 0.621], [6.055, 9.989, 8.568]], "N": [[5.927, 5.007, 0.485], [6.715, 1.114, 9.934], [4.086, 2.917, 0.259], [5.468, 3.135, 5.16], [3.787, 5.5, 5.07], [1.978, 5.52, 1.949], [1.411, 2.733, 1.276], [9.491, 5.113, 7.578], [4.758, 4.72, 2.797], [8.785, 1.684, 1.024], [9.138, 9.975, 3.415], [0.811, 2.624, 7.72]], "O": [[9.726, 4.198, 1.507], [9.742, 1.009, 5.832], [4.775, 6.921, 8.465], [3.155, 8.613, 3.216], [6.957, 8.339, 9.455], [4.483, 7.214, 1.332], [4.154, 9.487, 8.057], [8.35, 3.249, 9.102], [6.575, 4.583, 7.996], [8.089, 6.208, 9.996], [8.823, 8.339, 1.244], [7.575, 6.902, 7.388], [9.963, 7.503, 6.19], [3.847, 0.84, 5.205], [2.004, 5.043, 7.222], [2.818, 3.116, 4.372], [7.953, 3.074, 6.357], [6.418, 2.753, 1.894], [7.14, 0.875, 4.92], [6.434, 5.771, 4.878], [2.52, 7.993, 9.537], [1.129, 10.187, 7.639], [1.377, 6.013, 4.877], [7.103, 8.425, 4.318], [0.386, 7.816, 3.368], [8.817, 6.286, 4.227], [9.589, 7.86, 8.818], [6.834, 6.588, 2.48], [2.826, 7.471, 6.854], [3.396, 1.01, 2.079], [6.681, 0.159, 2.441], [6.11, 1.487, 7.309], [3.676, 2.638, 7.083], [1.062, 4.743, 9.583], [9.068, 0.79, 8.442], [0.965, 9.197, 1.31], [2.453, 0.833, 9.8], [1.369, 0.388, 4.055], [9.886, 2.32, 3.46]], "Sc": [[2.833, 0.959, 7.841], [2.595, 7.643, 1.515]], "Si": [[5.164, 3.676, 1.289], [8.28, 1.653, 9.562], [3.888, 2.453, 5.46], [10.099, 0.904, 4.269], [3.534, 7.98, 8.266], [0.801, 4.263, 8.009], [2.856, 1.86, 0.786], [6.68, 2.1, 5.921], [5.467, 6.062, 1.75], [2.577, 6.046, 6.113], [8.388, 7.796, 10.004], [0.064, 1.198, 7.362], [7.299, 6.826, 4.011], [9.951, 8.902, 2.314], [7.47, 9.947, 3.808], [1.142, 4.431, 0.942], [5.232, 4.741, 4.559], [0.012, 6.934, 4.675], [8.111, 4.062, 7.64], [9.194, 6.841, 7.49], [7.046, 1.322, 1.364], [10.01, 2.557, 1.855]], "Ti": [[3.084, 0.088, 3.608], [2.735, 4.795, 3.553], [6.432, 6.355, 8.817]]}}, "run_times": ["a learned potential's quench at 7 K/ps in LAMMPS, 4 melts to a run, 4 runs (399 to 401 atoms): 4,587 to 5,388 s each on 4 vCPUs (AMD EPYC).", "a learned potential's quench of 6 small cells in LAMMPS (82 atoms): 259 s on 4 vCPUs (AMD EPYC).", "r²SCAN relaxation, 6 runs (79 to 84 atoms): 19 to 94 s each on 16 vCPUs (AMD EPYC, Intel Xeon).", "r²SCAN single point, 6 runs (79 to 84 atoms): 5 to 20 s each on 16 vCPUs (AMD EPYC, Intel Xeon).", "HSE06 single point, 6 runs (79 to 84 atoms): 12 to 35 s each on 16 vCPUs (AMD EPYC, Intel Xeon)."]}